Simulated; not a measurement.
{"material": "P4₂/mnm RuO₂(100) on R-3m SrCN₂(01-12)", "family": "metals on semiconductors and insulators", "design": {"substrate": "SrCN2", "film": "RuO2", "fit": 1}, "method": "One abrupt interface between two stoichiometric slabs in vacuum, at 0 K, with the film strained to the substrate. Indices are on the axes of each space group's standard setting. Each crystal was relaxed beforehand in r²SCAN+rVV10 in VASP. The learned potential PET-MAD ranked its faces and endings, and with D3 chose the arrangement, and but for magnetic metals and some other magnets set the film's thinning and inner displacements and each slab's far face, which DFT holds as they are. r²SCAN+rVV10 in our DFT code (PAW, 480 eV, dipole correction) relaxed up to 6 Å on each side of the interface, and the same atoms of each slab alone, for up to three pairs of endings. The values are those of the pair with the highest work of separation less the cost of its two cuts, which is the potential's less what the bare slabs gain in DFT. Band edges are those of the unstrained bulk crystals in HSE06, plus any spin–orbit shift from r²SCAN in VASP, lined up by the atoms' potentials in each slab's middle, and followed to the interface along any field there.", "check_against_measurements": {"summary": "The barriers were compared with published measurements on 249 pairs, whatever face was measured and with a pair's two barriers related by its measured gap, and were 0.45 eV off for electrons and 0.53 for holes (root mean square), with the largest misses on wide gaps. Their differences between two substrates under one metal beat predicting none, though for electrons only narrowly without the gaps of over 5 eV, but those between two metals on one substrate didn't: they were 0.44 eV off against 0.38, though 70% of those measured at 0.2 eV or more had the right sign. The works were compared with those of 62 pairs, mostly from liquid drops on ceramics or glass and then raised by 28% (the median by which the solid metals' calculated surface energies exceed their liquids' measured surface tensions), and were 0.76 J/m² too high on average, most of all on nitrides, SiC and diamond, and their differences were worse than predicting none (1.04 against 0.54 J/m²). The dipole is unchecked. Where two metals' barriers were calculated to differ by 0.65 eV or more, the measured difference was typically a third of that, so a ranking of metals is the calculation's, and may not hold in real contacts. The 25 electron barriers that were calculated at 0.6 eV or less, with 1.5 eV or more for holes, were 0.5 eV too low on average. About a fifth of the library was added after this comparison: most of its magnets, ordered alloys and semimetals, every crystal of over 24 atoms, and those with Pr, Nd or a noble gas. Eleven electron barriers with those metals, seven of them Cr's, were then 0.77 eV off, or 0.43 without Cr on BN, which was 2.2 eV too low. Three more were stopped unfinished.", "properties": {"electron barrier": {"bar": "missed, with an error in a change of substrate of 0.63 eV, against a bar of 0.40 and 1.31 for predicting no change", "least_change_taken_as_resolved": "0.65 eV"}, "hole barrier": {"bar": "missed, with an error in a change of substrate of 0.80 eV, against a bar of 0.40 and 1.71 for predicting no change", "least_change_taken_as_resolved": "0.8 eV"}}, "failed": {"a barrier's change between two metals on one substrate": "an error of 0.44 eV, against a bar of 0.40 and 0.38 for predicting no change", "work of separation": "an error in a change of 1.04 J/m², against a bar of 0.45 and 0.54 for predicting no change"}}, "known_limit": "Against measurements of liquid metals on crystals with a gap, this method's works of separation did worse than predicting no change. They are those of ideal, clean faces, and can be many times the measured ones, above all on diamond, SiC and nitrides. Our DFT code often warns that a k-mesh, which is shifted off Γ, lacks the crystal's symmetry. For 107 bulk crystals with that warning, the HSE06 gaps were within 0.1 eV of VASP's. Its effect on the slabs is untested.", "warnings": ["Nothing tests how far the two crystals would react in time, or whether this interface could be grown. Other faces, endings or oxygen contents can give very different values."], "caution": "Some of these results are doubtful; see the notes after them.", "substrate": {"formula": "SrCN2", "space_group": "R-3m", "lattice_lengths_A": [3.952, 3.952, 15.122], "face": "(01-12)", "cells_in_the_ending": 1, "outer_planes_before_relaxing": "N, SrC at 0.5 Å, N at 1.0 Å", "on_the_relaxed_bare_face": "each element's outermost atom lies at a depth of 0.0 Å for N, 0.4 Å for C and 0.4 Å for Sr", "hse06_gap_eV": 4.41, "r2scan_rvv10_gap_without_spin_orbit_coupling_eV": 3.46, "spin_orbit_coupling_included": true, "bare_ionisation_energy_eV": 5.08, "bare_electron_affinity_eV": 0.68}, "film": {"formula": "RuO2", "space_group": "P4_2/mnm", "lattice_lengths_A": [4.469, 4.469, 3.11], "face": "(100)", "cells_in_the_ending": 1, "outer_planes_before_relaxing": "O, Ru at 0.9 Å, O at 1.7 Å, O at 2.2 Å", "on_the_relaxed_bare_face": "each element's outermost atom lies at a depth of 0.0 Å for O and 0.9 Å for Ru", "note": "The lattice lengths are the unstrained crystal's, and the bare levels the strained film's.", "bare_work_function_eV": 5.77}, "fit": "3 cells of RuO₂(100) on 2 of SrCN₂(01-12), with [01-1] along [01-1-1], in 43.7 Å² and 102 atoms; the film is strained by +3.5% and +1.3% in the plane and −3.1% along its normal", "values": {"electron_barrier_eV": 3.0, "hole_barrier_eV": 1.4, "work_of_separation_J_per_m2": 0.9, "shortest_distance_across_A": 2.07, "interface_dipole_eV": 2.09}, "standard_errors": {}, "definitions": {"electron_barrier_eV": "The substrate's conduction edge less the Fermi level.", "hole_barrier_eV": "The Fermi level less the substrate's valence edge.", "work_of_separation_J_per_m2": "The energy to part the interface into two relaxed slabs, with the film still strained.", "shortest_distance_across_A": "The shortest distance between an atom of the substrate and one of the film.", "interface_dipole_eV": "How far joining raises the film's levels against the substrate's, from where a common vacuum level puts them."}, "search": ["the learned potential PET-MAD, with D3's dispersion, relaxed 32 placings, and has a work of separation of 0.88 J/m² for this one", "SrCN₂ ends, before relaxing and in one cell of its face, in N, SrC at 0.5 Å, N at 1.0 Å", "RuO₂ ends, before relaxing and in one cell of its face, in O, Ru at 0.9 Å, O at 1.7 Å, O at 2.2 Å"], "other_endings": [], "bonding": "shortest distance across 2.07 Å (Ru–N, the film's atom first); contacts within 1.17 times their covalent radii and 0.7 Å of both atoms' shortest: Ru–N 4.6 per nm² at 2.07–2.24 Å, O–Sr 6.9 per nm² at 2.46–2.72 Å, Ru–Sr 2.3 per nm² at 3.19 Å", "structure": {"cell_A": [[0.0, 5.533, 0.0], [-7.904, 0.0, 0.0], [0.0, 0.0, 44.8]], "symbols": "N Sr C N N Sr C N N Sr C N N Sr C N N Sr C N N Sr C N N Sr C N N Sr C N N Sr C N N Sr C N N Sr C N N Sr C N O Ru O O Ru O O Ru O O Ru O O Ru O O Ru O O Ru O O Ru O O Ru O O Ru O O Ru O O Ru O O Ru O O Ru O O Ru O O Ru O O Ru O O Ru O", "substrate_atoms": 48, "positions_from_the_learned_potential_A": [[-7.9, 2.3, 7.21], [-1.97, 3.84, 7.61], [-3.95, 1.14, 7.57], [-3.95, 5.49, 7.95], [-1.98, 3.76, 10.17], [-3.95, 5.4, 10.61], [-1.98, 2.62, 10.65], [-1.98, 1.5, 11.13], [-0.0, 5.19, 13.24], [-1.98, 1.3, 13.75], [-3.95, 4.07, 13.75], [-3.95, 2.94, 14.26], [-1.98, 1.07, 16.36], [-3.95, 2.71, 16.87], [-1.98, 5.48, 16.87], [-1.98, 4.35, 17.38], [-0.06, 2.49, 19.47], [-1.97, 4.24, 20.01], [-3.98, 1.39, 19.95], [-4.05, 0.27, 20.44], [-1.95, 4.59, 22.56], [-4.02, 0.83, 23.03], [-2.34, 3.74, 23.35], [-2.69, 2.79, 24.04], [-3.95, 2.3, 7.21], [-5.93, 3.84, 7.61], [-7.9, 1.14, 7.57], [-7.9, 5.49, 7.95], [-5.93, 3.76, 10.17], [-7.9, 5.4, 10.61], [-5.93, 2.62, 10.65], [-5.93, 1.5, 11.13], [-3.95, 5.19, 13.24], [-5.93, 1.3, 13.75], [0.0, 4.07, 13.75], [-7.9, 2.94, 14.26], [-5.93, 1.07, 16.36], [0.0, 2.71, 16.87], [-5.93, 5.48, 16.87], [-5.93, 4.35, 17.38], [-3.9, 2.53, 19.49], [-5.93, 4.06, 19.98], [-7.87, 1.39, 20.0], [-7.8, 0.28, 20.55], [-5.69, 4.58, 23.72], [-7.81, 0.58, 23.09], [-5.88, 3.58, 23.0], [-6.08, 2.62, 22.28], [-7.85, 1.48, 37.59], [-0.95, 2.85, 36.69], [-6.97, 2.72, 35.85], [-1.73, 1.76, 35.37], [-0.9, 0.16, 34.51], [-0.07, 4.07, 33.66], [-0.07, 1.31, 33.19], [-0.9, 2.92, 32.34], [-7.0, 2.69, 31.48], [-1.73, 1.77, 31.03], [-0.9, 0.16, 30.18], [-0.07, 4.08, 29.35], [-0.05, 1.3, 28.85], [-0.87, 2.91, 28.03], [-6.97, 2.75, 27.16], [-1.67, 1.79, 26.69], [-0.96, 0.06, 26.02], [-0.08, 4.25, 24.95], [-2.58, 3.32, 37.59], [-3.58, 4.7, 36.69], [-1.7, 4.56, 35.85], [-4.37, 3.61, 35.37], [-3.53, 2.0, 34.51], [-2.7, 0.39, 33.66], [-2.7, 3.15, 33.19], [-3.53, 4.76, 32.34], [-1.73, 4.54, 31.48], [-4.36, 3.62, 31.03], [-3.54, 2.0, 30.17], [-2.71, 0.37, 29.33], [-2.73, 3.13, 28.85], [-3.57, 4.77, 28.0], [-1.76, 4.49, 27.23], [-4.36, 3.7, 26.57], [-3.51, 2.01, 25.8], [-2.6, 0.4, 25.05], [-5.22, 5.17, 37.59], [-6.22, 1.01, 36.69], [-4.34, 0.87, 35.85], [-7.0, 5.45, 35.37], [-6.17, 3.85, 34.51], [-5.34, 2.23, 33.66], [-5.34, 5.0, 33.19], [-6.17, 1.07, 32.34], [-4.36, 0.85, 31.48], [-7.0, 5.46, 31.03], [-6.16, 3.85, 30.18], [-5.34, 2.24, 29.33], [-5.35, 5.01, 28.84], [-6.14, 1.11, 27.98], [-4.32, 0.91, 27.18], [-6.96, 5.51, 26.62], [-6.2, 3.8, 25.71], [-5.33, 2.15, 25.04]], "relaxed_positions_A": [[-7.9, 2.3, 7.21], [-1.97, 3.84, 7.61], [-3.95, 1.14, 7.57], [-3.95, 5.49, 7.95], [-1.98, 3.76, 10.17], [-3.95, 5.4, 10.61], [-1.98, 2.62, 10.65], [-1.98, 1.5, 11.13], [0.0, 5.19, 13.24], [-1.98, 1.3, 13.75], [-3.95, 4.07, 13.75], [-3.95, 2.94, 14.26], [-1.98, 1.07, 16.36], [-3.95, 2.71, 16.87], [-1.98, 5.48, 16.87], [-1.98, 4.35, 17.38], [-0.07, 2.47, 19.46], [-1.98, 4.24, 20.0], [-3.98, 1.37, 19.93], [-4.07, 0.25, 20.42], [-1.99, 4.58, 22.53], [-4.0, 0.83, 23.05], [-2.33, 3.73, 23.36], [-2.65, 2.85, 24.14], [-3.95, 2.3, 7.21], [-5.93, 3.84, 7.61], [-7.9, 1.14, 7.57], [-7.9, 5.49, 7.95], [-5.93, 3.76, 10.17], [-7.9, 5.4, 10.61], [-5.93, 2.62, 10.65], [-5.93, 1.5, 11.13], [-3.95, 5.19, 13.24], [-5.93, 1.3, 13.75], [0.0, 4.07, 13.75], [-7.9, 2.94, 14.26], [-5.93, 1.07, 16.36], [0.0, 2.71, 16.87], [-5.93, 5.48, 16.87], [-5.93, 4.35, 17.38], [-3.88, 2.51, 19.47], [-5.93, 4.03, 19.98], [-7.88, 1.36, 19.97], [-7.79, 0.25, 20.5], [-5.7, 4.59, 23.68], [-7.79, 0.54, 23.06], [-5.86, 3.57, 22.98], [-6.04, 2.6, 22.27], [-7.86, 1.48, 37.58], [-0.95, 2.85, 36.68], [-6.98, 2.71, 35.84], [-1.74, 1.76, 35.36], [-0.9, 0.16, 34.5], [-0.07, 4.07, 33.65], [-0.07, 1.31, 33.18], [-0.9, 2.92, 32.33], [-7.0, 2.69, 31.48], [-1.73, 1.77, 31.02], [-0.9, 0.15, 30.17], [-0.07, 4.08, 29.33], [-0.06, 1.3, 28.85], [-0.87, 2.92, 28.02], [-6.97, 2.75, 27.16], [-1.68, 1.79, 26.7], [-0.98, 0.05, 26.02], [-0.07, 4.24, 24.95], [-2.59, 3.32, 37.58], [-3.59, 4.7, 36.68], [-1.71, 4.56, 35.84], [-4.37, 3.61, 35.36], [-3.54, 2.0, 34.5], [-2.71, 0.38, 33.65], [-2.71, 3.15, 33.18], [-3.54, 4.76, 32.33], [-1.73, 4.54, 31.48], [-4.37, 3.62, 31.02], [-3.54, 1.99, 30.17], [-2.72, 0.37, 29.33], [-2.73, 3.13, 28.86], [-3.57, 4.77, 28.0], [-1.77, 4.48, 27.23], [-4.36, 3.7, 26.57], [-3.51, 2.0, 25.82], [-2.61, 0.38, 25.04], [-5.22, 5.16, 37.58], [-6.22, 1.01, 36.68], [-4.34, 0.87, 35.84], [-7.01, 5.45, 35.36], [-6.17, 3.84, 34.5], [-5.34, 2.23, 33.65], [-5.34, 5.0, 33.18], [-6.17, 1.07, 32.33], [-4.37, 0.85, 31.48], [-7.0, 5.46, 31.02], [-6.17, 3.85, 30.18], [-5.34, 2.24, 29.32], [-5.36, 5.0, 28.84], [-6.15, 1.1, 27.98], [-4.33, 0.9, 27.18], [-6.93, 5.5, 26.61], [-6.18, 3.82, 25.73], [-5.3, 2.17, 25.02]], "largest_force_eV_per_A": 0.054}, "notes_on_the_results": {"warnings": ["The joined cell has rearranged, moving an atom of N in SrCN₂ by 1.7 Å, and another search could end elsewhere."]}, "run_times": ["structure search with the learned potential PET-MAD and D3 (102 atoms): 174 s on 16 vCPUs (Intel Xeon).", "r²SCAN+rVV10 potentials and edges of a bulk crystal in our DFT code (4 atoms): 8 s on 16 vCPUs (AMD EPYC).", "HSE06 band edges of a bulk crystal in our DFT code (4 atoms): 6 s on 16 vCPUs (AMD EPYC).", "r²SCAN+rVV10 relaxation of a slab in our DFT code, 3 runs (48 to 102 atoms): 55 to 267 s each on 16 vCPUs (AMD EPYC, Intel Xeon).", "r²SCAN+rVV10 single point of a slab in our DFT code, 3 runs (48 to 102 atoms): 44 to 539 s each on 16 vCPUs (Intel Xeon)."]}